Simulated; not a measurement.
{"property": "local vibrational modes of a defect", "host": "wurtzite GaN", "formula": "GaN", "defect": "Fe on a site of Ga paired with an interstitial Be", "symbol": "Fe_Ga–Be_i", "charge": "0", "space_group_of_the_host": "P6_3mc", "series": ["Local modes of an interstitial Be paired with another defect, in wurtzite GaN", "Local modes of Fe_Ga–Be_i in wurtzite GaN, by charge", "Local modes of Fe_Ga–Be_i(0) across hosts"], "method": "Every value is calculated by DFT, and not measured, in the plane-wave PAW program VASP 6.6.1, and is in the meta-GGA r²SCAN unless it's under another method's name. The cell has 72 sites, on the lattice of r²SCAN in our DFT code, with one mean-value k-point, a cutoff of 500 eV and the PAW files Be, Fe_pv, Ga_d_GW and N_GW_new. Each run began with a rough one in PBEsol. The form and spin that it starts from were the lowest at this charge in HSE06, in a search of many sites, shapes and spins in our DFT code, on an earlier build, in which this charge is stable for some Fermi levels. That leaves out states whose carrier spreads into the host's bands. Such a search misses a lower form in about 4% of cases. r²SCAN relaxed that start, and moved the light atom (Be#1) by ±0.02 Å along three axes. The other force constants began as the perfect supercell's in r²SCAN, with guessed springs for new bonds. Those that a local mode needs were then calculated, by further moves along it, until at least 95% of it lay along calculated moves. That analysis is by our own code. To compare methods, the screened hybrid HSE06 and the GGAs PBEsol and RPBE were each set to relax the defect in that cell, and to move it there along the highest of those modes, up to three (only the highest of a degenerate set), allowing for a small change in their shape. All keep that one lattice. Each method's own would change its values. There is no dispersion term, spin–orbit coupling, temperature or zero-point expansion of the lattice.", "lab_check": "For modes of heavier atoms, r²SCAN passed a check against 45 measured lines in semiconductors, with none in an oxide. It found no mode for one. Its harmonic values of the rest were 2.0% off on average and 9% at worst, and its changes between defects in one host were 8% off, with the right sign in 269 of the 270 that were over 3%. HSE06 was about 2% off, and PBEsol and RPBE 3 to 4% too low. Over both H and heavier atoms, 45 isotope shifts were 4.6% off. Most of the measured lines were read in abstracts, reviews and tables, and no mode in a gap of the host's bands was among them.", "known_error": "In 95 defects in oxides, nitrides and other crystals with wide gaps, a cell of about twice this size changed local modes by 0.5% on average and 2.6% at most, but for one that relaxed otherwise. A 2×2×2 k-mesh changed those of about 120 defects by 0.2% on average and 3% at most. Harder PAW files at 950 eV changed 115 defects' modes by 0.5% on average and 7% at most. Moving every atom changed three defects' by at most 0.2%. A mode near a band's edge can count as local in one cell and not in another, and one can be missed if it's weakly localised, above all in a gap, or if it lies mostly on a displaced neighbour. Under 1,000 cm⁻¹ HSE06's values, which come from its forces, are now and then rough. ", "definitions": "A local mode here lies outside the perfect crystal's phonon bands (over 1% above their top, or in a gap and 2.5% clear of them), and has at least 30% of its kinetic energy on the light atoms and their neighbours. The defect's other atoms may have modes of their own, which are given apart, and only where they were calculated and lie over 2% above the bands. The point group is that of the atoms within about 3 Å of the defect, to 0.05 Å. Modes that it makes degenerate are given as one, at their mean, since the cell's shape and its k-points can split them, and can lower the point group too. Wavenumbers are harmonic unless they're called anharmonic, and are for each element's commonest isotope. Whether a mode shows in infrared absorption or Raman scattering isn't calculated. A light atom's force constants and own wavenumbers are with every other atom held, along its three principal axes, and aren't lines of a spectrum. Its quartiles are those of the wavenumbers among which its kinetic energy along that axis is shared once all atoms move. Inside the host's bands these are rough, since they rest mostly on the perfect crystal's force constants, and are no sharp lines. A small v is a vacancy.", "notes": ["In the search this charge was stable over less than 0.15 eV of Fermi levels in HSE06, so it may not occur in equilibrium."], "structure_in_r²SCAN": {"shape": "One Be lies 0.71 Å from a 4-fold site of Ga, with 2 N at 1.60 to 1.62 Å, 1 Fe at 2.04 Å and 1 Ga at 2.61 Å. One Fe lies between the sites, with 2 N at 1.82 Å, 1 Be at 2.04 Å and 4 Ga at 2.51 to 2.55 Å. Those two atoms are 2.04 Å apart.", "point_group": "Cs", "atoms_Å": {"Be#1": "0.000 0.000 0.000", "N#2": "-0.380 -0.211 1.544", "N#3": "1.108 0.642 -0.992", "Fe#4": "-1.445 -0.816 -1.189", "Ga#5": "1.187 0.694 2.218"}, "largest_force_left_eV/Å": 0.01}, "electrons_in_r²SCAN": {"net_spin_μB": 3, "moments_in_the_atoms'_spheres_μB": {"Fe#4": 2.7}, "least_gap_within_one_spin_at_the_k_point_eV": 1.62, "energies_of_other_net_spins_above_it_unrelaxed_eV": {"1 μB": 0.93, "5 μB": 2.16}}, "top_of_the_host's_phonon_bands_in_r²SCAN": "742 cm⁻¹, from the force constants of a perfect cell of 156 sites. Those lack the long-range field of the longest longitudinal optical waves, which may lie higher, or in a gap. Without that field a gap among the optical bands can also close, and a mode in it then isn't listed.", "local_modes": [{"r²SCAN_wavenumber_cm⁻¹": 993, "degeneracy": 1, "lies": "34% above the host's phonon bands", "shares_of_its_kinetic_energy": {"Be#1": 0.66, "N#2": 0.19, "N#3": 0.13}, "moves_for_a_longest_of_1": {"Be#1": "0.42 0.24 -0.88", "N#2": "-0.12 -0.07 0.41", "N#3": "-0.23 -0.13 0.24"}, "changes_of_bonds_with_those_moves": {"Be#1–N#2": 1.4, "Be#1–N#3": -1.27, "Be#1–Fe#4": -0.13, "Be#1–Ga#5": 0.5}, "direction_of_Be#1's_move": "29° from the c axis", "by_method_cm⁻¹": {"r²SCAN": 993, "HSE06": 1004, "PBEsol": 939, "RPBE": 979}, "methods'_range_as_%_of_their_mean": 6.6}, {"r²SCAN_wavenumber_cm⁻¹": 773, "degeneracy": 1, "lies": "4% above the host's phonon bands, but so near them that the longest longitudinal optical waves, which the cell lacks, may reach it", "shares_of_its_kinetic_energy": {"Be#1": 0.43, "N#3": 0.2, "N#2": 0.14}, "moves_for_a_longest_of_1": {"Be#1": "0.76 0.44 0.48", "N#2": "0.10 0.05 -0.44", "N#3": "-0.39 -0.23 0.32", "Fe#4": "-0.06 -0.04 -0.05"}, "changes_of_bonds_with_those_moves": {"Be#1–N#2": -0.68, "Be#1–N#3": -0.95, "Be#1–Fe#4": 1.08, "Be#1–Ga#5": -0.89}, "direction_of_Be#1's_move": "61° from the c axis", "by_method_cm⁻¹": {"r²SCAN": 773, "HSE06": 779, "PBEsol": 754, "RPBE": 774}, "methods'_range_as_%_of_their_mean": 3.2}, {"r²SCAN_wavenumber_cm⁻¹": 404, "degeneracy": 1, "lies": "in the gap between the host's phonon bands, from 342 to 538 cm⁻¹", "shares_of_its_kinetic_energy": {"N#3": 0.23, "N#2": 0.23, "Be#1": 0.2, "Ga#5": 0.04}, "moves_for_a_longest_of_1": {"Be#1": "0.52 0.31 -0.79", "N#2": "0.10 0.06 -0.84", "N#3": "0.63 0.36 -0.46", "Fe#4": "0.02 0.01 -0.05", "Ga#5": "0.12 0.07 0.09"}, "changes_of_bonds_with_those_moves": {"Be#1–N#3": -0.11, "Be#1–Ga#5": 0.51}, "direction_of_Be#1's_move": "37° from the c axis", "by_method_cm⁻¹": {"r²SCAN": 404, "HSE06": 401, "PBEsol": 403, "RPBE": 405}, "methods'_range_as_%_of_their_mean": 1.0}, {"r²SCAN_wavenumber_cm⁻¹": 375, "degeneracy": 1, "lies": "in the gap between the host's phonon bands, from 342 to 538 cm⁻¹", "shares_of_its_kinetic_energy": {"Be#1": 0.5, "Fe#4": 0.07}, "moves_for_a_longest_of_1": {"Be#1": "0.50 -0.86 -0.01", "N#2": "0.05 -0.08 -0.01", "Fe#4": "0.07 -0.13 0.00"}, "direction_of_Be#1's_move": "89° from the c axis"}], "modes_above_the_bands_on_the_defect's_other_atoms": [{"r²SCAN_wavenumber_cm⁻¹": 869, "atom_with_the_largest_share": "N (80%), 2.7 Å from the nearest light atom, with Fe at 1.82 Å, Ga at 1.90 Å, Ga at 1.97 Å and Ga at 1.98 Å"}, {"r²SCAN_wavenumber_cm⁻¹": 868, "atom_with_the_largest_share": "N (82%), 2.7 Å from the nearest light atom, with Fe at 1.82 Å, Ga at 1.90 Å, Ga at 1.97 Å and Ga at 1.98 Å"}], "light_atoms_in_r²SCAN": [{"atom": "Be#1", "neighbours_Å": {"N#2": 1.604, "N#3": 1.62, "Fe#4": 2.042, "Ga#5": 2.61}, "principal_axes": [{"axis": "0.39 0.22 -0.89", "force_constant_eV/Å²": 23.4, "own_wavenumber_cm⁻¹": 840, "quartiles_cm⁻¹": [400, 990, 990]}, {"axis": "0.78 0.44 0.45", "force_constant_eV/Å²": 15.2, "own_wavenumber_cm⁻¹": 677, "quartiles_cm⁻¹": [600, 700, 770]}, {"axis": "0.49 -0.87 0.00", "force_constant_eV/Å²": 4.14, "own_wavenumber_cm⁻¹": 354, "quartiles_cm⁻¹": [310, 370, 370]}]}], "bonds_by_method_Å": {"mean from Be#1 to N#2 and N#3": {"r²SCAN": 1.612, "HSE06": 1.612, "PBEsol": 1.637, "RPBE": 1.623}}, "host_crystal": {"primitive_cell_Å": ["3.1839 0.0000 0.0000", "-1.5920 2.7574 0.0000", "0.0000 0.0000 5.1846"], "supercell_matrices": {"72 sites": [[-2, 1, 1], [2, -1, 1], [3, 3, 1]]}}, "run_times": ["r²SCAN relaxation, force constants and local modes, in VASP, in the small cell (73 atoms): 9,604 s on 16 vCPUs (Intel Xeon).", "HSE06 relaxation and displacements, in VASP, in the small cell (73 atoms): 16,695 s on 32 vCPUs (AMD EPYC).", "PBEsol relaxation and displacements, in VASP, in the small cell (73 atoms): 2,237 s on 16 vCPUs (AMD EPYC).", "RPBE relaxation and displacements, in VASP, in the small cell (73 atoms): 1,532 s on 16 vCPUs (AMD EPYC).", "r²SCAN single point at another spin, in VASP, in the small cell, 2 runs (73 atoms): 133 to 441 s each on 16 vCPUs (AMD EPYC)."]}